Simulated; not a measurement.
{"series": "Wet etching by H₂O₂ with F⁻, as an oxidant, with 3 further water molecules: Si–SiH₃, with H or F on the centre", "what_changes": "the number of F groups on the centre", "about": "These values are gathered from the members' own records, and the series may have further members that aren't given here. A pair of members is compared in the methods that have both. The methods disagree on it if two put it in opposite orders, each by more than any stated margin, and it's otherwise too close to tell if one is within that margin. Signs are counted likewise. A percentage is null where the mean size is within the margin. Agreement between methods doesn't show that they're right.", "quantities": [{"quantity": "the free-energy barrier at 25 °C, in kJ/mol, as the largest rise from the separate reactants, their complex or an intermediate", "methods_and_checks": ["Each cluster is a free molecule, whose name gives the bond that breaks after a dash, or as atoms 1 and 2 of its SMILES, and one step's rate isn't a film's etch rate. The functionals' values are def2-TZVPD single points by PySCF 2.15.1, in SMD water unless another continuum is named, on B3LYP-D4's structures, which a learned potential proposed, and with B3LYP-D4's vibrations. Any CCSD(T) is Psi4 1.11's DLPNO, with MP2's correction to the basis limit and ωB97M-V's solvation. The separate reactants are the cluster alone, and the etchant with its waters, each at 1 mol/L but for water, which is pure. Every method's barrier is along the path whose top is the lowest found by ωB97M-V, though it may start from a minimum beside that path, and every method's highest free energy is on that same path, which needn't be the lowest by the other methods. These calculations missed their check against measurements. ωB97M-V's barriers are 13 kJ/mol (17%) off on average for molecules in water, and order 49 of 53 clearly different pairs rightly, but its differences are about as far off as the measured ones are large. Against films' etch rates it's 27 kJ/mol (30%) off for Si, Ge and their compounds, and 44 (54%) too low for metals' oxides. It orders only 24 of 35 clear pairs of films rightly, and wrongly makes nitride faster than silica in dilute HF, and Ge slower than Si in H₂O₂.", "In our oxidations by peroxides, ωB97M-V is on average 14 kJ/mol (about 12% of the barrier) above CCSD(T) at 100 highest saddles whose O–O is over 1.7 Å, by up to 49, but on average level with it at 292 shorter ones. So a barrier with a long O–O is probably too high, and its choice between two mechanisms with unlike O–O lengths is unreliable.", "The products' complex is the lowest oxidised form that was found, which may lie further steps beyond the last saddle.", "The etchant's parts start together, and the cost of bringing them together from a dilute bath is left out."], "members": [{"member": "SiH₃–SiH₃", "note": "Oxidation in several steps. Its zero leaves out the coming together of F⁻ and H₂O₂ from a dilute bath, whose free energy is −6 kJ/mol by ωB97M-V at 1 mol/L, from three waters round each.", "ωB97M-V": 118.3, "PBE0-D3(BJ)": 104.9, "r²SCAN-D4": 73.4, "LC-ωPBE-D3(BJ)": 144.7, "CCSD(T)": 117.4, "ωB97M-V in C-PCM": 107.2}, {"member": "SiH₂F–SiH₃", "note": "Oxidation in several steps. Its zero leaves out the coming together of F⁻ and H₂O₂ from a dilute bath, whose free energy is −6 kJ/mol by ωB97M-V at 1 mol/L, from three waters round each.", "ωB97M-V": 69.9, "PBE0-D3(BJ)": 54.9, "r²SCAN-D4": 49.5, "LC-ωPBE-D3(BJ)": 92.6, "CCSD(T)": 63.2, "ωB97M-V in C-PCM": 53.9}, {"member": "SiHF₂–SiH₃", "note": "Oxidation in several steps. Its zero leaves out the coming together of F⁻ and H₂O₂ from a dilute bath, whose free energy is −6 kJ/mol by ωB97M-V at 1 mol/L, from three waters round each.", "ωB97M-V": 63.5, "PBE0-D3(BJ)": 46.1, "r²SCAN-D4": 36.6, "LC-ωPBE-D3(BJ)": 79.1, "CCSD(T)": 65.0, "ωB97M-V in C-PCM": 56.2}, {"member": "SiF₃–SiH₃", "note": "Oxidation in several steps. Its zero leaves out the coming together of F⁻ and H₂O₂ from a dilute bath, whose free energy is −6 kJ/mol by ωB97M-V at 1 mol/L, from three waters round each.", "ωB97M-V": 62.4, "PBE0-D3(BJ)": 52.3, "LC-ωPBE-D3(BJ)": 80.2, "ωB97M-V in C-PCM": 67.8}]}, {"quantity": "the path's highest free energy above the separate reactants at 25 °C, in kJ/mol", "methods_and_checks": ["Each cluster is a free molecule, whose name gives the bond that breaks after a dash, or as atoms 1 and 2 of its SMILES, and one step's rate isn't a film's etch rate. The functionals' values are def2-TZVPD single points by PySCF 2.15.1, in SMD water unless another continuum is named, on B3LYP-D4's structures, which a learned potential proposed, and with B3LYP-D4's vibrations. Any CCSD(T) is Psi4 1.11's DLPNO, with MP2's correction to the basis limit and ωB97M-V's solvation. The separate reactants are the cluster alone, and the etchant with its waters, each at 1 mol/L but for water, which is pure. Every method's barrier is along the path whose top is the lowest found by ωB97M-V, though it may start from a minimum beside that path, and every method's highest free energy is on that same path, which needn't be the lowest by the other methods. These calculations missed their check against measurements. ωB97M-V's barriers are 13 kJ/mol (17%) off on average for molecules in water, and order 49 of 53 clearly different pairs rightly, but its differences are about as far off as the measured ones are large. Against films' etch rates it's 27 kJ/mol (30%) off for Si, Ge and their compounds, and 44 (54%) too low for metals' oxides. It orders only 24 of 35 clear pairs of films rightly, and wrongly makes nitride faster than silica in dilute HF, and Ge slower than Si in H₂O₂.", "In our oxidations by peroxides, ωB97M-V is on average 14 kJ/mol (about 12% of the barrier) above CCSD(T) at 100 highest saddles whose O–O is over 1.7 Å, by up to 49, but on average level with it at 292 shorter ones. So a barrier with a long O–O is probably too high, and its choice between two mechanisms with unlike O–O lengths is unreliable.", "The products' complex is the lowest oxidised form that was found, which may lie further steps beyond the last saddle.", "The etchant's parts start together, and the cost of bringing them together from a dilute bath is left out."], "members": [{"member": "SiH₃–SiH₃", "ωB97M-V": 118.3, "PBE0-D3(BJ)": 104.9, "r²SCAN-D4": 73.4, "LC-ωPBE-D3(BJ)": 144.7, "CCSD(T)": 117.4, "ωB97M-V in C-PCM": 107.2}, {"member": "SiH₂F–SiH₃", "ωB97M-V": 69.9, "PBE0-D3(BJ)": 54.9, "r²SCAN-D4": 49.5, "LC-ωPBE-D3(BJ)": 92.6, "CCSD(T)": 63.2, "ωB97M-V in C-PCM": 53.9}, {"member": "SiHF₂–SiH₃", "ωB97M-V": 57.6, "PBE0-D3(BJ)": 44.4, "r²SCAN-D4": 29.9, "LC-ωPBE-D3(BJ)": 79.1, "CCSD(T)": 65.0, "ωB97M-V in C-PCM": 45.8}, {"member": "SiF₃–SiH₃", "ωB97M-V": 47.7, "PBE0-D3(BJ)": 42.5, "LC-ωPBE-D3(BJ)": 72.8, "ωB97M-V in C-PCM": 49.1}]}]}